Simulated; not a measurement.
{"formula": "Sr4GaTaO8", "space_group": "Cmmm", "property": "effective masses", "method": {"name": "r²SCAN without spin–orbit coupling or phonons, as the bare bands' conductivity masses, averaged over each edge's carriers at 300 K", "program": "The DFT code and BoltzTraP2 26.3.1", "known_error": "In our tests against HSE06 with spin–orbit coupling, r²SCAN's mean masses were 8% off for the electrons of 12 semiconductors and 13% off for the holes of nine, which were mostly too light."}, "notes": ["A carrier's mass is the harmonic mean over directions.", "The distance to the next band is the least at one k-point, among the states within 0.1 eV of the edge.", "Coordinates of k are in the reciprocal axes of the conventional cell.", "The remaining notes are on the crystal's structure and ground state.", "In a wide-gap oxide of Ti, V, Nb, Ta, Mo or W, the gap in r²SCAN is typically 0 to 15% below the measured edge of absorption, by our tests."], "values": {"electron_mass_mₑ": 1.2, "electron_masses_by_direction_mₑ": {"along b": 0.69, "along a": 1.3, "along c": 3.6}, "electron_density_of_states_mass_mₑ": 1.5, "effective_density_of_conduction_states_at_300_K_per_cm3": 4.4e+19, "conduction_bottom_at": "zone-boundary point k = (0, 0, 0.5)", "distance_to_the_next_conduction_band_eV": 0.32, "hole_mass_mₑ": 1.9, "hole_masses_by_direction_mₑ": {"along a": 1.0, "along b": 2.0, "along c": 14}, "hole_density_of_states_mass_mₑ": 3.0, "effective_density_of_valence_states_at_300_K_per_cm3": 1.3e+20, "valence_top_at": "zone-boundary point k = (0, 1, 0.5)", "distance_to_the_next_valence_band_eV": 0.05}, "structure": {"cell": {"a": 5.564, "b": 12.619, "c": 5.555}, "sites": [["Sr", "4i", 0, 0.3515, 0], ["Sr", "4j", 0, 0.1446, 0.5], ["Ga", "2a", 0, 0, 0], ["Ta", "2c", 0.5, 0, 0.5], ["O", "4i", 0, 0.1589, 0], ["O", "4j", 0, 0.34, 0.5], ["O", "8o", 0.2508, 0, 0.2518]], "relaxed_in": "r²SCAN", "starting_structure": "a guess, made by putting other elements into another crystal's structure, and relaxing or resizing it with learned potentials"}, "ground_state": {"method": "r²SCAN", "program": "dft", "energy_above_hull_meV_per_atom": 0, "magnetic_order": "none"}, "run_times": {"this_property": ["r²SCAN single point with band energies (14 atoms, 48 k-points, bands at 58 k-points): 15 s on 4 vCPUs (AMD EPYC).", "r²SCAN single point with band energies, 4 runs (14 atoms, 48 k-points): from 14 s (bands at 256 k-points) to 18 s (bands at 320 k-points) on 16 vCPUs (AMD EPYC), summing to 63 s.", "BoltzTraP2, band interpolation and Boltzmann transport (14 atoms, 7 bands, 525 irreducible k-points): 5 s on 4 vCPUs (Intel Xeon).", "Together these used 18 vCPU-minutes."]}}